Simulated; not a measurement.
{"series": "Au clusters on monolayer MoTe₂", "what_changes": "the number of atoms", "about": "These values are gathered from the members' own records, and the series may have further members that aren't given here. A pair of members is compared in the methods that have both. The methods disagree on it if two put it in opposite orders, each by more than any stated margin, and it's otherwise too close to tell if one is within that margin. Signs are counted likewise. A percentage is null where the mean size is within the margin. Agreement between methods doesn't show that they're right.", "quantities": [{"quantity": "heaped less flat, for the whole cluster (positive if flat is lower), in eV", "methods_and_checks": ["Slab DFT in our DFT code, on the lowest flat and heaped clusters that a search with learned potentials and DFT found. Each semilocal method relaxed those, and any hybrid's or VASP's values are single points. A positive binding is a gain. One that breaks or much stretches a bond of the slab counts as reacted, and is used only where no other was found, or where most clusters react. A cluster is heaped if an atom sits on top of others, or stands over 1.2 Å above one and clearly further from the slab, so an upright one counts. Any other is called flat, and can be tilted, puckered or even three-dimensional. Either may be a saddle. This method missed our own marks against measurements. In r²SCAN+rVV10, dimers' binding on metals had a median error of 47% (0.09 eV; always guessing the measured median gives 34%), too strong in 6 of 14, with the right sign in 10 of 11 changes over 0.1 eV. Lone atoms' binding, nearly all on metals, had a median error of 26% (0.53 eV; always guessing the measured median gives 15%), too strong in 21 of 26, with the right sign in 48 of 62 changes over 0.1 eV. Whether the flat cluster of six is the lower gave the observed wetting in 50 of 59 pairs, and wrongly said 'wets' in 9 and 'does not wet' in 0, while guessing that metals alone are wetted gets 50. No nitride, silica or passivated face was among these. The search can miss a form's lowest cluster, and the slab, its mesh or a sheet's cell can be too small. A search of twice the effort from another seed, on 25 random pairs whose surface mostly stays intact, ended over 0.1 eV lower for 8 of 129 structures and as much higher for 1 (by at most 1.2 eV, or 11% of that one's binding against free atoms). It found 6 forms that the first hadn't, and missed 3. With a denser mesh (and a metal one layer thicker) or a wider sheet, the binding per atom of 12 clusters of four against free atoms moved by at most 0.09 eV (2%). Heaped less flat moved by at most 0.11 eV (10% of its mean size), but for one case whose new search missed the lowest heap, by 2.0 eV."], "members": [{"member": "2 atoms", "r²SCAN+rVV10": -0.09, "PBEsol": 0.03, "rev-vdW-DF2": -0.12, "HSE06+D3(BJ)": 0.03}, {"member": "3 atoms", "r²SCAN+rVV10": -0.64, "PBEsol": -0.69}, {"member": "4 atoms", "note": "Its flat form's atoms differ in height by 1.2 Å, so that form isn't a level layer.", "r²SCAN+rVV10": -0.27, "PBEsol": -0.25, "rev-vdW-DF2": -0.29, "HSE06+D3(BJ)": -0.11}, {"member": "5 atoms", "note": "Its flat form's atoms differ in height by 1.0 Å, so that form isn't a level layer. Its own record lists doubts.", "r²SCAN+rVV10": 0.09, "PBEsol": 0.12, "rev-vdW-DF2": 0.05}, {"member": "6 atoms", "note": "Its flat form's atoms differ in height by 1.0 Å, so that form isn't a level layer. Its own record lists doubts.", "r²SCAN+rVV10": 0.08, "PBEsol": -0.02, "rev-vdW-DF2": 0.11, "HSE06+D3(BJ)": 0.03}], "agreement": {"margin": 0.05, "all methods": {"on_each_member's_sign": {"agree": 2, "disagree": 0, "too_close_to_tell": 3}, "on_each_pair's_order": {"agree": 8, "disagree": 1, "too_close_to_tell": 1}}, "PBEsol against r²SCAN+rVV10": {"on_each_member's_sign": {"agree": 3, "disagree": 0, "too_close_to_tell": 2}, "on_each_pair's_order": {"agree": 8, "disagree": 0, "too_close_to_tell": 2}, "mean_difference": 0.004, "mean_absolute_difference_as_percent_of_the_mean_size": 27.4, "mean_absolute_difference_in_changes_between_members_as_percent_of_their_mean_size": 28.7}, "rev-vdW-DF2 against r²SCAN+rVV10": {"on_each_member's_sign": {"agree": 3, "disagree": 0, "too_close_to_tell": 1}, "on_each_pair's_order": {"agree": 5, "disagree": 0, "too_close_to_tell": 1}, "mean_difference": -0.015, "mean_absolute_difference_as_percent_of_the_mean_size": 22.6, "mean_absolute_difference_in_changes_between_members_as_percent_of_their_mean_size": 17.6}, "HSE06+D3(BJ) against r²SCAN+rVV10": {"on_each_member's_sign": {"agree": 1, "disagree": 0, "too_close_to_tell": 2}, "on_each_pair's_order": {"agree": 2, "disagree": 0, "too_close_to_tell": 1}, "mean_difference": 0.0767, "mean_absolute_difference_as_percent_of_the_mean_size": 75.0, "mean_absolute_difference_in_changes_between_members_as_percent_of_their_mean_size": 60.0}}}, {"quantity": "binding of the last atom, against a lone adatom, in eV", "methods_and_checks": ["Slab DFT in our DFT code, on the lowest flat and heaped clusters that a search with learned potentials and DFT found. Each semilocal method relaxed those, and any hybrid's or VASP's values are single points. A positive binding is a gain. One that breaks or much stretches a bond of the slab counts as reacted, and is used only where no other was found, or where most clusters react. A cluster is heaped if an atom sits on top of others, or stands over 1.2 Å above one and clearly further from the slab, so an upright one counts. Any other is called flat, and can be tilted, puckered or even three-dimensional. Either may be a saddle. This method missed our own marks against measurements. In r²SCAN+rVV10, dimers' binding on metals had a median error of 47% (0.09 eV; always guessing the measured median gives 34%), too strong in 6 of 14, with the right sign in 10 of 11 changes over 0.1 eV. Lone atoms' binding, nearly all on metals, had a median error of 26% (0.53 eV; always guessing the measured median gives 15%), too strong in 21 of 26, with the right sign in 48 of 62 changes over 0.1 eV. Whether the flat cluster of six is the lower gave the observed wetting in 50 of 59 pairs, and wrongly said 'wets' in 9 and 'does not wet' in 0, while guessing that metals alone are wetted gets 50. No nitride, silica or passivated face was among these. The search can miss a form's lowest cluster, and the slab, its mesh or a sheet's cell can be too small. A search of twice the effort from another seed, on 25 random pairs whose surface mostly stays intact, ended over 0.1 eV lower for 8 of 129 structures and as much higher for 1 (by at most 1.2 eV, or 11% of that one's binding against free atoms). It found 6 forms that the first hadn't, and missed 3. With a denser mesh (and a metal one layer thicker) or a wider sheet, the binding per atom of 12 clusters of four against free atoms moved by at most 0.09 eV (2%). Heaped less flat moved by at most 0.11 eV (10% of its mean size), but for one case whose new search missed the lowest heap, by 2.0 eV."], "members": [{"member": "2 atoms", "r²SCAN+rVV10": 1.31, "PBEsol": 1.19, "rev-vdW-DF2": 1.26, "HSE06+D3(BJ)": 1.16}, {"member": "3 atoms", "r²SCAN+rVV10": 1.05, "PBEsol": 1.0, "rev-vdW-DF2": 0.87}, {"member": "4 atoms", "note": "Its flat form's atoms differ in height by 1.2 Å, so that form isn't a level layer.", "r²SCAN+rVV10": 1.66, "PBEsol": 1.53, "rev-vdW-DF2": 1.53}, {"member": "5 atoms", "note": "Its flat form's atoms differ in height by 1.0 Å, so that form isn't a level layer. Its own record lists doubts.", "r²SCAN+rVV10": 1.22, "PBEsol": 1.15, "rev-vdW-DF2": 0.98}, {"member": "6 atoms", "note": "Its flat form's atoms differ in height by 1.0 Å, so that form isn't a level layer. Its own record lists doubts.", "r²SCAN+rVV10": 1.96, "PBEsol": 1.85, "rev-vdW-DF2": 1.78}], "agreement": {"margin": 0.05, "all methods": {"on_each_member's_sign": {"agree": 5, "disagree": 0}, "on_each_pair's_order": {"agree": 9, "disagree": 0, "too_close_to_tell": 1}}, "PBEsol against r²SCAN+rVV10": {"on_each_member's_sign": {"agree": 5, "disagree": 0}, "on_each_pair's_order": {"agree": 9, "disagree": 0, "too_close_to_tell": 1}, "mean_difference": -0.096, "mean_absolute_difference_as_percent_of_the_mean_size": 6.7, "mean_absolute_difference_in_changes_between_members_as_percent_of_their_mean_size": 9.3}, "rev-vdW-DF2 against r²SCAN+rVV10": {"on_each_member's_sign": {"agree": 5, "disagree": 0}, "on_each_pair's_order": {"agree": 10, "disagree": 0}, "mean_difference": -0.156, "mean_absolute_difference_as_percent_of_the_mean_size": 10.8, "mean_absolute_difference_in_changes_between_members_as_percent_of_their_mean_size": 19.0}}}, {"quantity": "energy per atom over the bulk metal, in eV", "methods_and_checks": ["Slab DFT in our DFT code, on the lowest flat and heaped clusters that a search with learned potentials and DFT found. Each semilocal method relaxed those, and any hybrid's or VASP's values are single points. A positive binding is a gain. One that breaks or much stretches a bond of the slab counts as reacted, and is used only where no other was found, or where most clusters react. A cluster is heaped if an atom sits on top of others, or stands over 1.2 Å above one and clearly further from the slab, so an upright one counts. Any other is called flat, and can be tilted, puckered or even three-dimensional. Either may be a saddle. This method missed our own marks against measurements. In r²SCAN+rVV10, dimers' binding on metals had a median error of 47% (0.09 eV; always guessing the measured median gives 34%), too strong in 6 of 14, with the right sign in 10 of 11 changes over 0.1 eV. Lone atoms' binding, nearly all on metals, had a median error of 26% (0.53 eV; always guessing the measured median gives 15%), too strong in 21 of 26, with the right sign in 48 of 62 changes over 0.1 eV. Whether the flat cluster of six is the lower gave the observed wetting in 50 of 59 pairs, and wrongly said 'wets' in 9 and 'does not wet' in 0, while guessing that metals alone are wetted gets 50. No nitride, silica or passivated face was among these. The search can miss a form's lowest cluster, and the slab, its mesh or a sheet's cell can be too small. A search of twice the effort from another seed, on 25 random pairs whose surface mostly stays intact, ended over 0.1 eV lower for 8 of 129 structures and as much higher for 1 (by at most 1.2 eV, or 11% of that one's binding against free atoms). It found 6 forms that the first hadn't, and missed 3. With a denser mesh (and a metal one layer thicker) or a wider sheet, the binding per atom of 12 clusters of four against free atoms moved by at most 0.09 eV (2%). Heaped less flat moved by at most 0.11 eV (10% of its mean size), but for one case whose new search missed the lowest heap, by 2.0 eV."], "members": [{"member": "2 atoms", "r²SCAN+rVV10": 1.77, "PBEsol": 1.65, "rev-vdW-DF2": 1.47}, {"member": "3 atoms", "r²SCAN+rVV10": 1.64, "PBEsol": 1.52, "rev-vdW-DF2": 1.39}, {"member": "4 atoms", "note": "Its flat form's atoms differ in height by 1.2 Å, so that form isn't a level layer.", "r²SCAN+rVV10": 1.42, "PBEsol": 1.32, "rev-vdW-DF2": 1.19}, {"member": "5 atoms", "note": "Its flat form's atoms differ in height by 1.0 Å, so that form isn't a level layer. Its own record lists doubts.", "r²SCAN+rVV10": 1.38, "PBEsol": 1.27, "rev-vdW-DF2": 1.17}, {"member": "6 atoms", "note": "Its flat form's atoms differ in height by 1.0 Å, so that form isn't a level layer. Its own record lists doubts.", "r²SCAN+rVV10": 1.23, "PBEsol": 1.13, "rev-vdW-DF2": 1.03}], "agreement": {"margin": 0.04, "all methods": {"on_each_member's_sign": {"agree": 5, "disagree": 0}, "on_each_pair's_order": {"agree": 9, "disagree": 0, "too_close_to_tell": 1}}, "PBEsol against r²SCAN+rVV10": {"on_each_member's_sign": {"agree": 5, "disagree": 0}, "on_each_pair's_order": {"agree": 9, "disagree": 0, "too_close_to_tell": 1}, "mean_difference": -0.11, "mean_absolute_difference_as_percent_of_the_mean_size": 7.4, "mean_absolute_difference_in_changes_between_members_as_percent_of_their_mean_size": 4.5}, "rev-vdW-DF2 against r²SCAN+rVV10": {"on_each_member's_sign": {"agree": 5, "disagree": 0}, "on_each_pair's_order": {"agree": 9, "disagree": 0, "too_close_to_tell": 1}, "mean_difference": -0.238, "mean_absolute_difference_as_percent_of_the_mean_size": 16.0, "mean_absolute_difference_in_changes_between_members_as_percent_of_their_mean_size": 17.9}}}]}